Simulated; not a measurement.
{"formula": "Nb5Au4Si4", "space_group": "I4/m", "property": "orbital make-up of the electronic states", "method": {"name": "r²SCAN, with Löwdin's projections of the states", "program": "our DFT code", "known_error": "In our tests on 61 crystals, our DFT code and VASP agreed within 0.05 eV on a centre and 1 point on a share nine times in ten, but another choice of orbitals often changes a share by 10 to 60% of itself, and typically moves a centre by 0.1 eV, or by 0.3 for an early metal's d and 0.7 for a metal's p."}, "notes": ["Our DFT code projects the states on free atoms' orbitals, made orthogonal by Löwdin's method, and our own script averages over energy, so counts and shares are approximate.", "A shell's centre is the mean energy of the middle 80% of its filled states, over all its element's atoms, and its marks are the means around their 10% and 90% points. Its count includes its share of the bonds, so a formally empty shell has one too.", "Energies are from the Fermi level, and states are counted down to −12 eV, or −17 for Nb 4d and Si 3p. A shell may have gaps between its marks, so its centre is a mean and needn't be a level. Weight in a distant band can pull a mark far out, and the centre too.", "Densities of states are of both spins, and are converged to about 5%, except beside narrow peaks and in dips. Those at the Fermi level are averaged over about 0.1 eV, so beside a steep edge they take in its tail.", "The rest of the states lies in shells that aren't named, such as most elements' outer s, or in no orbital, as between the atoms. Most metals' empty p shells aren't projected on, so their neighbours' counts and shares take in part of that weight.", "These states are calculated without spin–orbit coupling, which would split Au 5d."], "values": {"filled_shells": {"Nb 4d": {"electrons_per_atom": 4.4, "centre_eV": -2.49, "lower_mark_eV": -6.3, "upper_mark_eV": -0.6}, "Au 5d": {"electrons_per_atom": 9.6, "centre_eV": -5.73, "lower_mark_eV": -7.4, "upper_mark_eV": -3.4}, "Si 3p": {"electrons_per_atom": 3.0, "centre_eV": -4.15, "lower_mark_eV": -7.3, "upper_mark_eV": -1.4}}, "states_at_the_fermi_level_per_eV_per_atom": 0.41, "mean_states_per_eV_per_atom_in_ranges_from_the_fermi_level": {"−1.5 to 0 eV": 0.51, "−0.3 to 0 eV": 0.4, "0 to 0.3 eV": 0.34, "0 to 1.5 eV": 0.51}, "shares_at_the_fermi_level_percent": {"Nb 4d": 74, "Si 3p": 9, "Au 5d": 8, "the rest": 8}, "states_at_the_fermi_level_per_eV_per_atom_of_its_element": {"Nb 4d": 0.79, "Au 5d": 0.11, "Si 3p": 0.12}}, "structure": {"cell": {"a": 10.693, "c": 3.718}, "sites": [["Nb", "2a", 0, 0, 0], ["Nb", "8h", 0.314, 0.3788, 0], ["Au", "8h", 0.1145, 0.6002, 0], ["Si", "8h", 0.0586, 0.2383, 0]], "relaxed_in": "r²SCAN", "starting_structure": "a guess, made by putting other elements into another crystal's structure, and relaxing or resizing it with learned potentials"}, "ground_state": {"method": "r²SCAN", "program": "our DFT code", "energy_above_hull_meV_per_atom": 60, "magnetic_order": "none"}, "notes_on_the_results": {"notes": ["Within 1.5 eV of the Fermi level the density of states, per eV and atom and averaged over about 0.1 eV, is highest (0.71) at +0.95 eV. Within 1.5 eV of the Fermi level it is lowest (0.31) at −0.30 eV."]}, "run_times": {"this_property": ["Our DFT code, r²SCAN single point with density of states (13 atoms, 10×10×10 k-mesh, 19×19×19 k-mesh for the density of states): 3.3 min on 16 vCPUs (Intel Xeon)."]}}